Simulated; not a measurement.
{"formula": "BaCu3In2", "space_group": "Cmcm", "property": "Bader charges", "method": {"name": "r²SCAN, with Bader's analysis of the density", "program": "our DFT code", "known_error": "In our tests on over 100 crystals, our DFT code's and VASP's mean charges of an element differed by 0.01 e in the median, and by about 0.3 e at most, in perchlorates, where our DFT code's match a calculation with all the electrons."}, "notes": ["A Bader charge is not an oxidation state: in a salt it's usually smaller, and in an alloy it also counts how the atoms share the space.", "Our own script averages the atoms' charges, and gives any maximum of the density on a bond between two like atoms of a non-metal or metalloid to those atoms.", "Electrons between the atoms, as in an electride, count as an atom's unless the density has a maximum there."], "values": {"mean_charges_e": {"Ba": 1.25, "Cu": -0.43, "In": 0.02}, "mean_basin_volumes_Å3": {"Ba": 27.8, "Cu": 19.0, "In": 22.6}}, "structure": {"cell": {"a": 10.717, "b": 8.048, "c": 6.031}, "sites": [["Ba", "4c", 0, 0.1726, 0.25], ["Cu", "4c", 0, 0.5994, 0.25], ["Cu", "8g", 0.1753, 0.7861, 0.25], ["In", "8e", 0.3007, 0, 0]], "relaxed_in": "r²SCAN", "starting_structure": "a guess, made by putting other elements into a known structure and scaling its cell"}, "ground_state": {"method": "r²SCAN", "program": "our DFT code", "energy_above_hull_meV_per_atom": 165, "magnetic_order": "none"}, "run_times": {"this_property": ["Our DFT code, r²SCAN single point with Bader charges (12 atoms, 336 k-points): 48 s on 4 vCPUs (AMD EPYC)."]}}